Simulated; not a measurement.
{"formula": "GdAu2O4", "space_group": "C2/c", "property": "orbital make-up of the electronic states", "method": {"name": "r²SCAN, with Löwdin's projections of the states", "program": "our DFT code", "known_error": "In our tests on 61 crystals, our DFT code and VASP agreed within 0.05 eV on a centre and 1 point on a share nine times in ten, but another choice of orbitals often changes a share by 10 to 60% of itself, and typically moves a centre by 0.1 eV, or by 0.3 for an early metal's d and 0.7 for a metal's p."}, "notes": ["Our DFT code projects the states on free atoms' orbitals, made orthogonal by Löwdin's method, and our own script averages over energy, so counts and shares are approximate.", "A shell's centre is the mean energy of the middle 80% of its filled states, over all its element's atoms, and its marks are the means around their 10% and 90% points. Its count includes its share of the bonds, so a formally empty shell has one too.", "What a shell has below the lowest energy that is counted, as in the 2s bands of N, O and F, is left out, so its count can be short.", "r²SCAN puts Gd's filled 4f states about 3 eV too high, and its empty ones too low.", "Energies are from the valence-band top, and states are counted down to −12 eV. A shell may have gaps between its marks, so its centre is a mean and needn't be a level. Weight in a distant band can pull a mark far out, and the centre too.", "The shares of the highest filled and the lowest empty state are means over any states that are degenerate with them. Those within 0.3 eV can differ, since a flatter band nearby can outweigh that state.", "The rest of the states lies in shells that aren't named, such as most elements' outer s, or in no orbital, as between the atoms. Most metals' empty p shells aren't projected on, so their neighbours' counts and shares take in part of that weight.", "The d shell of Gd is wide enough to take in part of the neighbours' states, so its weight in the filled states can be too high.", "These states are calculated without spin–orbit coupling, which would split Au 5d and Gd 4f.", "The remaining notes are on the crystal's structure and ground state.", "r²SCAN can choose the wrong magnetic order, or give one to a crystal that really has none."], "caution": "The crystal's structure or ground state is in some doubt; see the notes after the results.", "structure": {"cell": {"a": 8.38, "b": 10.083, "c": 5.971, "beta": 133.08}, "sites": [["Gd", "4e", 0, 0.3757, 0.25], ["Au", "4a", 0, 0, 0], ["Au", "4c", 0.25, 0.25, 0], ["O", "8f", 0.1725, 0.1823, 0.2322], ["O", "8f", 0.1836, 0.4269, 0.0804]], "relaxed_in": "r²SCAN", "starting_structure": "a guess, made by putting other elements into another crystal's structure, and relaxing or resizing it with learned potentials"}, "values": {"filled_shells": {"Gd 5d": {"electrons_per_atom": 1.1, "centre_eV": -4.54, "lower_mark_eV": -7.3, "upper_mark_eV": -2.1}, "Gd 4f": {"electrons_per_atom": 7.1, "centre_eV": -4.12, "lower_mark_eV": -4.5, "upper_mark_eV": -3.7}, "Au 5d": {"electrons_per_atom": 9.0, "centre_eV": -4.57, "lower_mark_eV": -7.2, "upper_mark_eV": -2.0}, "O 2p": {"electrons_per_atom": 4.9, "centre_eV": -4.18, "lower_mark_eV": -7.1, "upper_mark_eV": -1.9}}, "shares_within_0.3_eV_of_the_valence_band_top_percent": {"O 2p": 50, "Au 5d": 41, "Gd 5d": 3, "the rest": 5}, "shares_within_0.3_eV_of_the_conduction_band_bottom_percent": {"Au 5d": 45, "O 2p": 42, "Gd 5d": 5, "Gd 4f": 1, "the rest": 8}, "shares_of_the_highest_filled_state_percent": {"O 2p": 51, "Au 5d": 40, "Gd 5d": 3, "Gd 4f": 1, "the rest": 5}, "shares_of_the_lowest_empty_state_percent": {"Au 5d": 46, "O 2p": 39, "Gd 5d": 6, "the rest": 8}}, "ground_state": {"method": "r²SCAN", "program": "our DFT code", "energy_above_hull_meV_per_atom": 39, "magnetic_order": "antiferromagnetic", "kind_of_order_is_decided_in_this_method": false}, "notes_on_the_results": {"notes": ["The remaining notes are on the crystal's structure and ground state.", "The magnetic order is undecided, since the lowest states are too close to rank with confidence.", "The gap depends on the order: in r²SCAN and on the same k-points, another state, with a net moment of 7.0 μB per formula unit, has a gap that is 0.11 eV narrower.", "Without a U, the gap in r²SCAN of a compound with moments on an open d shell can be several times too narrow."]}, "run_times": {"this_property": ["Our DFT code, r²SCAN single point with density of states (28 atoms, 75 k-points, 540-point k-mesh for the density of states, spin-polarised): 10 min on 16 vCPUs (Intel Xeon)."]}}